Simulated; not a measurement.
{"property": "energy of slip along a plane", "host": "Zr", "host_structure": "hcp", "slip": "slip by 1/3[-1 2 -1 0] on (1 0 -1 0)", "series": ["The slip by 1/3[-1 2 -1 0] on (1 0 -1 0) in hcp crystals", "Slip in hcp Zr"], "definition": "It's the generalised stacking-fault energy: the excess over the perfect crystal, for each unit of area, as the crystal above a plane slips on that below. Its highest value is the unstable fault energy, and isn't a dislocation's Peierls barrier. On the straight path the atoms and the cell relax only along the normal. Its second half mirrors its first. No atom relaxes along the vector, and the plane keeps its smallest cell, so a lower route may exist.", "method": "r²SCAN, with plane waves and PAW, in a leaning periodic cell of 16 atoms with no vacuum, and one slip plane in its 22 Å. The learned potential PET-MAD mapped 121 shifts, up to 1.1 Å to either side of the straight path. It found no route over 4% lower, and r²SCAN's top fell by under 2% when it was shaken and freed sideways. The plane waves faded out smoothly about a cutoff of 300 eV, with Gaussian smearing of 0.2 eV, and energies are taken to zero width. It was relaxed on 14×9×2 k-points, and its energy is on 27×17×4. The DFT code's search for lower electronic states ran on each final structure, and included magnetic ones. PBEsol, RPBE and LDA repeated the highest points as single points on r²SCAN's structures, at 300, 300 and 300 eV. The structures were scaled by 0.986 for PBEsol, 1.007 for RPBE and 0.976 for LDA, which brings the pure host to that functional's own volume. There is no spin–orbit coupling, and no vibration or temperature. Neighbours are listed out to 3.89 Å, or to 1.22 times the nearest one's distance if that is more.", "known_errors": "The energy of slip hasn't been checked against measurements. Cells half as long again moved six curves' tops by 0.3% on average. A search on a wider grid, with about four times the points, found no lower unbroken path for any of 20 curves drawn at random.", "geometry_r2SCAN": {"vector_in_the_printed_cells_ang": [-3.245, 0.0, 0.0], "its_length_ang": 3.245, "gap_between_the_atomic_planes_ang": 1.873}, "straight_path": {"highest_energy_mJ_per_m2": {"r2SCAN": 239, "PBEsol": 191, "RPBE": 225, "LDA": 163}, "agreement": "The methods agree on the sign. They span 76, or 37% of their mean size.", "its_share_of_the_vector": 0.33, "steepest_slope_r2SCAN_GPa": 3.23, "curve_r2SCAN": {"share_of_the_vector": [0.083, 0.167, 0.25, 0.333, 0.417, 0.5], "energy_mJ_per_m2": [44.8, 129, 201, 239, 218, 195], "restoring_stress_GPa": [2.77, 3.12, 2.18, 0.2, -1.19, 0.0], "expansion_along_the_normal_ang": [0.01, 0.05, 0.1, 0.14, 0.17, 0.19], "shortest_distance_across_the_plane_ang": ["Zr–Zr 3.13", "Zr–Zr 3.08", "Zr–Zr 3.03", "Zr–Zr 2.99", "Zr–Zr 2.94", "Zr–Zr 2.92"]}, "at_the_highest_point_r2SCAN": {"on_the_coarser_mesh_mJ_per_m2": 241, "nearest_inequivalent_atoms": [{"element": "Zr", "height_ang": -4.79, "neighbours_ang": "2 Zr at 3.140, 2 Zr at 3.198, 4 Zr at 3.216, 2 Zr at 3.223, 2 Zr at 3.245"}, {"element": "Zr", "height_ang": -3.76, "neighbours_ang": "2 Zr at 3.101, 4 Zr at 3.216, 2 Zr at 3.245, 2 Zr at 3.259, 2 Zr at 3.288"}, {"element": "Zr", "height_ang": -2.04, "neighbours_ang": "1 Zr at 2.986, 2 Zr at 3.101, 2 Zr at 3.198, 2 Zr at 3.245, 4 Zr at 3.251"}, {"element": "Zr", "height_ang": -0.9, "neighbours_ang": "1 Zr at 2.986, 2 Zr at 3.245, 4 Zr at 3.251, 2 Zr at 3.288, 2 Zr at 3.325, 2 Zr at 3.816"}], "cell_ang": [[3.245, 0.0, 0.0], [0.0, 5.155, 0.0], [-1.081, 0.0, 22.62]], "atoms_ang": ["Zr 0.000 3.866 0.891", "Zr 1.622 1.289 1.862", "Zr 1.622 3.866 3.699", "Zr 0.000 1.289 4.690", "Zr 0.000 3.866 6.484", "Zr 1.622 1.289 7.516", "Zr 1.622 3.866 9.239", "Zr 0.000 1.289 10.376", "Zr 2.163 3.866 12.175", "Zr 0.541 1.289 13.312", "Zr 0.541 3.866 15.035", "Zr 2.163 1.289 16.067", "Zr 2.163 3.866 17.861", "Zr 0.541 1.289 18.852", "Zr 0.541 3.866 20.689", "Zr 2.163 1.289 21.660"]}}, "perfect_crystal_r2SCAN": {"space_group": "P6_3/mmc (194)", "unstrained_cell_to_which_the_indices_refer": {"a_ang": 3.245, "b_ang": 3.245, "c_ang": 5.155, "alpha": 90.0, "beta": 90.0, "gamma": 120.0}, "bulk_modulus_at_fixed_shape_and_sites_GPa": 95, "atoms": [{"element": "Zr", "neighbours_ang": "6 Zr at 3.186, 6 Zr at 3.245"}]}, "run_times": ["r²SCAN relaxation of the perfect crystal, in the DFT code (2 atoms): 15 s on 8 vCPUs (AMD EPYC).", "a search of paths of slip on the learned potential PET-MAD (10 atoms): 21 s on 16 vCPUs (AMD EPYC).", "r²SCAN single points of the perfect crystal, in the DFT code (16 atoms): 178 s on 8 vCPUs (AMD EPYC).", "r²SCAN relaxations and single points along a slip, in the DFT code, 2 runs (16 atoms): 740 to 1,590 s each on 16 vCPUs (Intel Xeon 6975P-C).", "PBEsol search for the perfect crystal's volume, in the DFT code (2 atoms): 27 s on 8 vCPUs (Intel Xeon).", "PBEsol single points on r²SCAN's structures, in the DFT code (16 atoms): 142 s on 16 vCPUs (AMD EPYC).", "RPBE search for the perfect crystal's volume, in the DFT code (2 atoms): 25 s on 8 vCPUs (Intel Xeon).", "RPBE single points on r²SCAN's structures, in the DFT code (16 atoms): 113 s on 16 vCPUs (AMD EPYC).", "LDA search for the perfect crystal's volume, in the DFT code (2 atoms): 25 s on 8 vCPUs (Intel Xeon).", "LDA single points on r²SCAN's structures, in the DFT code (16 atoms): 135 s on 16 vCPUs (AMD EPYC)."]}